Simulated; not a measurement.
{"formula": "Na4RuN3", "space_group": "Cc", "property": "orbital make-up of the electronic states", "method": {"name": "r²SCAN, with Löwdin's projections of the states", "program": "our DFT code", "known_error": "In our tests on 61 crystals, our DFT code and VASP agreed within 0.05 eV on a centre and 1 point on a share nine times in ten, but another choice of orbitals often changes a share by 10 to 60% of itself, and typically moves a centre by 0.1 eV, or by 0.3 for an early metal's d and 0.7 for a metal's p."}, "notes": ["Our DFT code projects the states on free atoms' orbitals, made orthogonal by Löwdin's method, and our own script averages over energy, so counts and shares are approximate.", "A shell's centre is the mean energy of the middle 80% of its filled states, over all its element's atoms, and its marks are the means around their 10% and 90% points. Its count includes its share of the bonds, so a formally empty shell has one too.", "What a shell has below the lowest energy that is counted, as in the 2s bands of N, O and F, is left out, so its count can be short.", "Energies are from the valence-band top, and states are counted down to −12 eV. A shell may have gaps between its marks, so its centre is a mean and needn't be a level. Weight in a distant band can pull a mark far out, and the centre too.", "The shares of the highest filled and the lowest empty state are means over any states that are degenerate with them. Those within 0.3 eV can differ, since a flatter band nearby can outweigh that state.", "The rest of the states lies in shells that aren't named, such as most elements' outer s, or in no orbital, as between the atoms. Most metals' empty p shells aren't projected on, so their neighbours' counts and shares take in part of that weight.", "The remaining notes are on the crystal's structure and ground state.", "r²SCAN can choose the wrong magnetic order, or give one to a crystal that really has none."], "caution": "The crystal's structure or ground state is in some doubt; see the notes after the results.", "structure": {"cell": {"a": 10.839, "b": 5.959, "c": 8.662, "beta": 114.22}, "sites": [["Na", "4a", 0, 0.1526, 0], ["Na", "4a", 0.0783, 0.3087, 0.678], ["Na", "4a", 0.1921, 0.1678, 0.4074], ["Na", "4a", 0.279, 0.3274, 0.0711], ["Ru", "4a", 0.4074, 0.1541, 0.79], ["N", "4a", 0.0623, 0.4982, 0.9166], ["N", "4a", 0.2496, 0.0159, 0.6961], ["N", "4a", 0.4471, 0.4279, 0.7417]], "relaxed_in": "r²SCAN", "starting_structure": "a guess, made by putting other elements into another crystal's structure, and relaxing or resizing it with learned potentials"}, "values": {"filled_shells": {"Ru 4d": {"electrons_per_atom": 6.0, "centre_eV": -4.3, "lower_mark_eV": -5.7, "upper_mark_eV": -1.1}, "N 2p": {"electrons_per_atom": 4.2, "centre_eV": -3.13, "lower_mark_eV": -5.4, "upper_mark_eV": -1.4}}, "shares_within_0.3_eV_of_the_valence_band_top_percent": {"N 2p": 53, "Ru 4d": 41, "the rest": 7}, "shares_within_0.3_eV_of_the_conduction_band_bottom_percent": {"N 2p": 48, "Ru 4d": 43, "the rest": 9}, "shares_of_the_highest_filled_state_percent": {"N 2p": 54, "Ru 4d": 40, "the rest": 6}, "shares_of_the_lowest_empty_state_percent": {"N 2p": 47, "Ru 4d": 44, "the rest": 9}}, "ground_state": {"method": "r²SCAN", "program": "our DFT code", "energy_above_hull_meV_per_atom": 0, "magnetic_order": "antiferromagnetic"}, "notes_on_the_results": {"notes": ["The remaining notes are on the crystal's structure and ground state.", "Without a U, the gap in r²SCAN of a compound with moments on an open d shell can be several times too narrow.", "The ground state leaves out spin–orbit coupling, which is strong on Ru, and can change or remove the moments, and with them the order and any gap."]}, "run_times": {"this_property": ["Our DFT code, r²SCAN single point with density of states (16 atoms, 6×6×6 k-mesh, 12×12×12 k-mesh for the density of states, spin-polarised): 4.2 min on 16 vCPUs (AMD EPYC)."]}}